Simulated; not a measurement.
{"formula": "Bi6Ti3MoO18", "space_group": "P1", "property": "Bader charges", "method": {"name": "r²SCAN, with Bader's analysis of the density", "program": "our DFT code", "known_error": "In our tests on over 100 crystals, our DFT code's and VASP's mean charges of an element differed by 0.01 e in the median, and by about 0.3 e at most, in perchlorates, where our DFT code's match a calculation with all the electrons."}, "notes": ["Sites are numbered by element in the order of the structure's list, and are given only where an element's atoms differ by 0.05 e or more.", "A Bader charge is not an oxidation state: in a salt it's usually smaller, and in an alloy it also counts how the atoms share the space.", "Our own script averages the atoms' charges, and gives any maximum of the density on a bond between two like atoms of a non-metal or metalloid to those atoms.", "The values leave out spin–orbit coupling."], "structure": {"cell": {"a": 5.38, "b": 5.434, "c": 12.857, "alpha": 90.22, "beta": 101.76, "gamma": 89.95}, "sites": [["Bi", "1a", 0, 0, 0], ["Bi", "1a", 0.0545, 0.4996, 0.2022], ["Bi", "1a", 0.2609, 0.5013, 0.5866], ["Bi", "1a", 0.4579, 0.5191, -0.0007], ["Bi", "1a", 0.5963, 0.0157, 0.2058], ["Bi", "1a", 0.7419, 0.0021, 0.591], ["Ti", "1a", 0.1697, 0.9506, 0.4245], ["Ti", "1a", 0.3489, 0.9668, 0.775], ["Ti", "1a", 0.6781, 0.4482, 0.4249], ["Mo", "1a", 0.8446, 0.455, 0.7784], ["O", "1a", 0.0402, 0.697, 0.7415], ["O", "1a", 0.0539, 0.9522, 0.2866], ["O", "1a", 0.1076, 0.2085, 0.7429], ["O", "1a", 0.2596, 0.7307, 0.1021], ["O", "1a", 0.2782, 0.2347, 0.1023], ["O", "1a", 0.3381, 0.9033, 0.6142], ["O", "1a", 0.3534, 0.9151, 0.917], ["O", "1a", 0.3848, 0.6358, 0.4396], ["O", "1a", 0.4783, 0.1362, 0.4416], ["O", "1a", 0.5641, 0.6299, 0.7829], ["O", "1a", 0.6479, 0.1406, 0.7822], ["O", "1a", 0.6567, 0.4332, 0.2865], ["O", "1a", 0.6953, 0.4066, 0.6119], ["O", "1a", 0.7635, 0.7346, 0.1023], ["O", "1a", 0.7818, 0.2368, 0.1035], ["O", "1a", 0.9192, 0.709, 0.4693], ["O", "1a", 0.9738, 0.21, 0.4705], ["O", "1a", 0.9813, 0.438, 0.918]], "relaxed_in": "r²SCAN", "starting_structure": "a guess, made by putting other elements into another crystal's structure, and relaxing or resizing it with learned potentials"}, "values": {"mean_charges_e": {"Bi": 2.0, "Ti": 2.31, "Mo": 2.85, "O": -1.21}, "charges_of_unlike_sites_e": {"O1": -1.1, "O2": -1.17, "O3": -1.2, "O4": -1.23, "O5": -1.23, "O6": -1.29, "O7": -1.21, "O8": -1.26, "O9": -1.26, "O10": -1.09, "O11": -1.19, "O12": -1.17, "O13": -1.28, "O14": -1.23, "O15": -1.23, "O16": -1.26, "O17": -1.26, "O18": -1.09}, "mean_basin_volumes_Å3": {"Bi": 17.9, "Ti": 7.2, "Mo": 8.6, "O": 12.8}}, "ground_state": {"method": "r²SCAN", "program": "our DFT code", "energy_above_hull_meV_per_atom": 5, "magnetic_order": "none"}, "notes_on_the_results": {"notes": ["The remaining notes are on the crystal's structure and ground state.", "Without spin–orbit coupling, a wide gap in r²SCAN of an oxide of Bi is typically within about 10% of the measured edge of absorption."]}, "run_times": {"this_property": ["Our DFT code, r²SCAN single point with Bader charges (28 atoms, 112 k-points): 39 s on 16 vCPUs (AMD EPYC)."]}}